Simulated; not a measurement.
{"material": "P2₁3 RhSi(111) on P-3m1 SrMg₂As₂(0001)", "family": "metals on semiconductors and insulators", "design": {"substrate": "SrMg2As2", "film": "RhSi", "fit": 1}, "method": "One abrupt interface between two stoichiometric slabs in vacuum, at 0 K, with the film strained to the substrate. Indices are on the axes of each space group's standard setting. Each crystal was relaxed beforehand in r²SCAN+rVV10 in VASP. The learned potential PET-MAD ranked its faces and endings, and with D3 chose the arrangement, and but for magnetic metals and some other magnets set the film's thinning and inner displacements and each slab's far face, which DFT holds as they are. r²SCAN+rVV10 in our DFT code (PAW, 480 eV, dipole correction) relaxed up to 6 Å on each side of the interface, and the same atoms of each slab alone, for up to three pairs of endings. The values are those of the pair with the highest work of separation less the cost of its two cuts, which is the potential's less what the bare slabs gain in DFT. Band edges are those of the unstrained bulk crystals in HSE06, plus any spin–orbit shift from r²SCAN in VASP, lined up by the atoms' potentials in each slab's middle, and followed to the interface along any field there.", "check_against_measurements": {"summary": "The barriers were compared with published measurements on 249 pairs, whatever face was measured and with a pair's two barriers related by its measured gap, and were 0.45 eV off for electrons and 0.53 for holes (root mean square), with the largest misses on wide gaps. Their differences between two substrates under one metal beat predicting none, though for electrons only narrowly without the gaps of over 5 eV, but those between two metals on one substrate didn't: they were 0.44 eV off against 0.38, though 70% of those measured at 0.2 eV or more had the right sign. The works were compared with those of 62 pairs, mostly from liquid drops on ceramics or glass and then raised by 28% (the median by which the solid metals' calculated surface energies exceed their liquids' measured surface tensions), and were 0.76 J/m² too high on average, most of all on nitrides, SiC and diamond, and their differences were worse than predicting none (1.04 against 0.54 J/m²). The dipole is unchecked. Where two metals' barriers were calculated to differ by 0.65 eV or more, the measured difference was typically a third of that, so a ranking of metals is the calculation's, and may not hold in real contacts. The 25 electron barriers that were calculated at 0.6 eV or less, with 1.5 eV or more for holes, were 0.5 eV too low on average. About a fifth of the library was added after this comparison: most of its magnets, ordered alloys and semimetals, every crystal of over 24 atoms, and those with Pr, Nd or a noble gas. Eleven electron barriers with those metals, seven of them Cr's, were then 0.77 eV off, or 0.43 without Cr on BN, which was 2.2 eV too low. Three more were stopped unfinished.", "properties": {"electron barrier": {"bar": "missed, with an error in a change of substrate of 0.63 eV, against a bar of 0.40 and 1.31 for predicting no change", "least_change_taken_as_resolved": "0.65 eV"}, "hole barrier": {"bar": "missed, with an error in a change of substrate of 0.80 eV, against a bar of 0.40 and 1.71 for predicting no change", "least_change_taken_as_resolved": "0.8 eV"}}, "failed": {"a barrier's change between two metals on one substrate": "an error of 0.44 eV, against a bar of 0.40 and 0.38 for predicting no change", "work of separation": "an error in a change of 1.04 J/m², against a bar of 0.45 and 0.54 for predicting no change"}}, "known_limit": "Against measurements of liquid metals on crystals with a gap, this method's works of separation did worse than predicting no change. They are those of ideal, clean faces, and can be many times the measured ones, above all on diamond, SiC and nitrides.", "warnings": ["Nothing tests how far the two crystals would react in time, or whether this interface could be grown. Other faces, endings or oxygen contents can give very different values."], "substrate": {"formula": "SrMg2As2", "space_group": "P-3m1", "lattice_lengths_A": [4.402, 4.402, 7.389], "face": "(0001)", "cells_in_the_ending": 1, "outer_planes_before_relaxing": "Mg, As at 0.8 Å, Sr at 2.7 Å", "on_the_relaxed_bare_face": "each element's outermost atom lies at a depth of 0.0 Å for Mg, 0.6 Å for As and 2.6 Å for Sr", "hse06_gap_eV": 1.86, "r2scan_rvv10_gap_without_spin_orbit_coupling_eV": 1.7, "spin_orbit_coupling_included": true, "bare_ionisation_energy_eV": 4.19, "bare_electron_affinity_eV": 2.33}, "film": {"formula": "RhSi", "space_group": "P2_13", "lattice_lengths_A": [4.678, 4.678, 4.678], "face": "(111)", "cells_in_the_ending": 1, "outer_planes_before_relaxing": "Rh₃, Si₃ at 0.8 Å, RhSi at 1.7 Å, Rh₃ at 2.7 Å", "on_the_relaxed_bare_face": "each element's outermost atom lies at a depth of 0.0 Å for Rh and 0.5 Å for Si", "note": "The lattice lengths are the unstrained crystal's, and the bare levels the strained film's.", "bare_work_function_eV": 4.92}, "fit": "3 cells of RhSi(111) on 7 of SrMg₂As₂(0001), with [11-2] along [5-4-10], in 117.5 Å² and 225 atoms; the film is strained by +1.7% and +1.7% in the plane and −0.6% along its normal", "values": {"electron_barrier_eV": 1.21, "hole_barrier_eV": 0.65, "work_of_separation_J_per_m2": 1.81, "shortest_distance_across_A": 2.55, "interface_dipole_eV": 1.39}, "standard_errors": {}, "definitions": {"electron_barrier_eV": "The substrate's conduction edge less the Fermi level.", "hole_barrier_eV": "The Fermi level less the substrate's valence edge.", "work_of_separation_J_per_m2": "The energy to part the interface into two relaxed slabs, with the film still strained.", "shortest_distance_across_A": "The shortest distance between an atom of the substrate and one of the film.", "interface_dipole_eV": "How far joining raises the film's levels against the substrate's, from where a common vacuum level puts them."}, "search": ["the learned potential PET-MAD, with D3's dispersion, relaxed 96 placings of 3 pairs of endings, and has a work of separation of 2.09 J/m² for this one", "SrMg₂As₂ ends, before relaxing and in one cell of its face, in Mg, As at 0.8 Å, Sr at 2.7 Å", "RhSi ends, before relaxing and in one cell of its face, in Rh₃, Si₃ at 0.8 Å, RhSi at 1.7 Å, Rh₃ at 2.7 Å", "RhSi is chiral, and the search may have laid it in either hand"], "other_endings": ["in the same DFT with RhSi ending in Si, Rh₃ at 0.9 Å, Si₃ at 1.7 Å, RhSi at 2.6 Å, which ranks 0.08 J/m² behind: electron barrier 0.90 eV, hole barrier 0.95 eV, dipole +1.75 eV and work of separation 1.71 J/m², with a bare work function of 4.98 eV for RhSi and Si–As nearest across (its joined cell's furthest atom, of Mg, moved 1.29 Å; less sure, for a rearranged joined cell and the start of a reaction or of mixing)", "in the same DFT with RhSi ending in RhSi, Rh₃ at 1.0 Å, Si₃ at 1.9 Å, RhSi at 2.8 Å, which ranks 0.23 J/m² behind: electron barrier 0.96 eV, hole barrier 0.90 eV, dipole +1.30 eV and work of separation 1.65 J/m², with a bare work function of 4.59 eV for RhSi and Si–As nearest across (its joined cell's furthest atom, of Mg, moved 0.81 Å)"], "bonding": "shortest distance across 2.55 Å (Rh–As, the film's atom first); contacts within 1.17 times their covalent radii and 0.7 Å of both atoms' shortest: Rh–As 7.7 per nm² at 2.55–2.79 Å, Rh–Mg 15.3 per nm² at 2.56–2.97 Å, Si–Mg 7.7 per nm² at 2.79–2.93 Å", "structure": {"cell_A": [[-2.201, 11.437, 0.0], [-8.804, -7.624, 0.0], [0.0, 0.0, 48.0]], "symbols": "Mg As Sr As Mg Mg As Sr As Mg Mg As Sr As Mg Mg As Sr As Mg Mg As Sr As Mg Mg As Sr As Mg Mg As Sr As Mg Mg As Sr As Mg Mg As Sr As Mg Mg As Sr As Mg Mg As Sr As Mg Mg As Sr As Mg Mg As Sr As Mg Mg As Sr As Mg Mg As Sr As Mg Mg As Sr As Mg Mg As Sr As Mg Mg As Sr As Mg Mg As Sr As Mg Mg As Sr As Mg Mg As Sr As Mg Si Rh Si Si Si Rh Rh Rh Si Rh Si Si Si Rh Rh Rh Si Rh Si Si Si Rh Rh Rh Si Rh Si Si Si Rh Rh Rh Si Rh Si Si Si Rh Rh Rh Si Rh Si Si Si Rh Rh Rh Si Rh Si Si Si Rh Rh Rh Si Rh Si Si Si Rh Rh Rh Si Rh Si Si Si Rh Rh Rh Si Rh Si Si Si Rh Rh Rh Si Rh Si Si Si Rh Rh Rh Si Rh Si Si Si Rh Rh Rh Si Rh Si Si Si Rh Rh Rh Si Rh Si Si Si Rh Rh Rh Si Rh Si Si Si Rh Rh Rh", "substrate_atoms": 105, "positions_from_the_learned_potential_A": [[-4.41, -2.54, 6.87], [-6.61, -1.27, 7.45], [-6.6, -3.81, 9.46], [-4.4, -2.54, 11.38], [-6.6, -1.27, 12.19], [-4.4, -2.54, 14.09], [-6.6, -1.27, 14.89], [-6.6, -3.81, 16.83], [-4.4, -2.54, 18.77], [-6.6, -1.27, 19.58], [-4.4, -2.54, 21.48], [-6.63, -1.26, 22.25], [-6.7, -3.84, 24.05], [-4.4, -2.55, 25.31], [-6.17, -1.3, 26.61], [-6.61, 1.27, 6.87], [-8.81, 2.54, 7.45], [-8.8, 0.0, 9.46], [-6.6, 1.27, 11.38], [-8.8, 2.54, 12.19], [-6.6, 1.27, 14.09], [-8.8, 2.54, 14.89], [-8.8, 0.0, 16.83], [-6.6, 1.27, 18.77], [-8.8, 2.54, 19.58], [-6.6, 1.27, 21.48], [-8.81, 2.54, 22.29], [-8.9, -0.05, 24.25], [-6.78, 1.12, 25.96], [-8.8, 2.54, 27.06], [-2.21, 1.27, 6.87], [-4.4, 2.54, 7.45], [-4.4, 0.0, 9.46], [-2.2, 1.27, 11.38], [-4.4, 2.54, 12.19], [-2.2, 1.27, 14.09], [-4.4, 2.54, 14.89], [-4.4, 0.0, 16.83], [-2.2, 1.27, 18.77], [-4.4, 2.54, 19.58], [-2.2, 1.27, 21.48], [-4.36, 2.58, 22.31], [-4.38, 0.09, 24.05], [-2.27, 1.05, 26.51], [-4.74, 1.7, 27.28], [-4.41, 5.09, 6.87], [-6.61, 6.36, 7.45], [-6.6, 3.82, 9.46], [-4.4, 5.08, 11.38], [-6.6, 6.35, 12.19], [-4.4, 5.08, 14.09], [-6.6, 6.35, 14.89], [-6.6, 3.81, 16.83], [-4.4, 5.08, 18.77], [-6.6, 6.35, 19.58], [-4.4, 5.08, 21.48], [-6.6, 6.32, 22.24], [-6.52, 3.75, 24.25], [-4.55, 5.24, 26.51], [-6.8, 6.73, 26.61], [-8.81, 5.09, 6.87], [-8.81, -5.08, 7.45], [-8.8, -7.62, 9.46], [-8.8, 5.08, 11.38], [-8.8, -5.08, 12.19], [-8.8, 5.08, 14.09], [-8.8, -5.08, 14.89], [0.0, 0.0, 16.83], [-8.8, 5.08, 18.77], [-8.8, -5.08, 19.58], [-8.8, 5.08, 21.48], [-8.86, -5.07, 22.31], [-8.8, -7.52, 24.25], [-8.59, 5.0, 25.96], [-7.91, -4.96, 27.28], [-8.81, -2.54, 6.87], [-2.2, 6.36, 7.45], [-2.2, 3.82, 9.46], [-8.8, -2.54, 11.38], [-2.2, 6.35, 12.19], [-8.8, -2.54, 14.09], [-2.2, 6.35, 14.89], [-2.2, 3.81, 16.83], [-8.8, -2.54, 18.77], [-2.2, 6.35, 19.58], [-8.8, -2.54, 21.48], [-2.19, 6.29, 22.31], [-2.2, 3.81, 24.78], [-8.58, -2.5, 26.51], [-2.76, 7.06, 27.28], [-2.21, 8.9, 6.87], [-2.2, -1.27, 7.45], [-4.4, 7.63, 9.46], [-2.2, 8.9, 11.38], [-2.2, -1.27, 12.19], [-2.2, 8.9, 14.09], [-2.2, -1.27, 14.89], [-4.4, 7.62, 16.83], [-2.2, 8.9, 18.77], [-2.2, -1.27, 19.58], [-2.2, 8.9, 21.48], [-2.17, -1.25, 22.24], [-4.34, 7.55, 24.05], [-2.24, 9.11, 25.96], [-2.43, -1.63, 26.6], [-8.8, 2.54, 41.13], [-5.86, 5.07, 40.48], [-7.74, 6.35, 40.01], [-6.03, 2.8, 40.01], [-3.81, 6.07, 40.01], [-10.42, 2.2, 39.34], [-7.69, 1.3, 39.34], [-8.28, 4.11, 39.34], [-5.87, 5.07, 38.26], [-7.33, -5.1, 38.03], [-7.09, 2.59, 37.37], [-9.71, 3.98, 37.38], [-9.6, 1.02, 37.38], [-7.54, 4.86, 36.57], [-4.86, 3.73, 36.57], [-5.21, 6.62, 36.57], [-7.34, -5.1, 35.68], [-8.8, 2.53, 35.47], [-4.16, 5.13, 34.7], [-6.78, 6.52, 34.7], [-6.67, 3.55, 34.7], [-6.82, 1.11, 33.88], [-8.57, 4.95, 33.88], [-2.22, 9.14, 33.88], [-8.8, 2.53, 32.99], [-5.88, 5.07, 32.81], [-7.83, 6.4, 32.01], [-6.04, 2.73, 32.01], [-3.74, 6.1, 32.01], [-10.49, 2.32, 31.23], [-7.77, 1.17, 31.23], [-8.14, 4.1, 31.23], [-5.98, 5.09, 30.33], [-7.39, -5.1, 30.1], [-6.98, 2.61, 29.31], [-9.79, 4.07, 29.31], [-9.64, 0.91, 29.31], [-7.66, 4.74, 28.56], [-4.74, 3.92, 28.66], [-5.29, 6.65, 28.67], [-2.2, 3.81, 41.13], [-8.06, -1.28, 40.48], [-9.94, -0.0, 40.01], [-8.23, -3.55, 40.01], [-6.01, -0.29, 40.01], [-3.81, 3.47, 39.34], [-1.09, 2.57, 39.34], [-1.67, 5.38, 39.34], [-8.07, -1.28, 38.26], [-2.93, 7.61, 38.03], [-9.29, -3.77, 37.37], [-3.1, 5.25, 37.38], [-3.0, 2.29, 37.38], [-9.74, -1.49, 36.57], [-7.06, -2.62, 36.57], [-7.42, 0.26, 36.57], [-2.93, 7.61, 35.68], [-2.2, 3.8, 35.47], [-6.36, -1.22, 34.7], [-8.98, 0.16, 34.7], [-8.87, -2.8, 34.7], [-9.02, -5.24, 33.88], [-1.96, 6.22, 33.88], [-4.42, 2.79, 33.88], [-2.2, 3.8, 33.04], [-8.06, -1.27, 32.81], [-10.01, 0.04, 32.0], [-8.24, -3.63, 32.01], [-5.94, -0.25, 32.01], [-3.89, 3.64, 31.29], [-1.21, 2.41, 31.3], [-1.49, 5.35, 31.29], [-8.0, -1.19, 30.33], [-2.9, 7.57, 30.1], [-9.34, -3.87, 29.39], [-2.99, 5.27, 29.38], [-3.07, 2.39, 29.39], [-9.63, -1.68, 28.65], [-6.99, -2.56, 28.67], [-7.46, 0.44, 28.56], [-4.4, -2.55, 41.13], [-1.46, -0.01, 40.48], [-3.34, 1.27, 40.01], [-3.82, 9.16, 40.01], [-8.22, -6.64, 40.01], [-6.01, -2.89, 39.34], [-5.49, 7.65, 39.34], [-3.88, -0.98, 39.34], [-1.47, -0.01, 38.26], [-5.13, 1.26, 38.03], [-4.89, 8.94, 37.37], [-5.3, -1.11, 37.38], [-5.2, -4.06, 37.38], [-3.13, -0.22, 36.57], [-2.66, 10.08, 36.57], [-0.81, 1.54, 36.57], [-5.13, 1.26, 35.68], [-4.4, -2.56, 35.47], [-10.76, 3.86, 34.7], [-2.38, 1.44, 34.7], [-2.26, -1.53, 34.7], [-4.62, 7.46, 33.88], [-4.16, -0.13, 33.88], [-6.62, -3.56, 33.88], [-4.4, -2.56, 33.0], [-1.46, -0.02, 32.81], [-3.42, 1.31, 32.01], [-3.84, 9.06, 32.01], [-8.15, -6.62, 32.01], [-6.08, -2.76, 31.25], [-5.58, 7.52, 31.25], [-3.74, -0.99, 31.25], [-1.42, -0.12, 30.33], [-5.11, 1.31, 30.1], [-4.82, 8.88, 29.3], [-5.29, -1.01, 29.31], [-5.29, -4.1, 29.31], [-3.12, -0.31, 28.67], [-2.49, 10.05, 28.56], [-1.03, 1.54, 28.65]], "relaxed_positions_A": [[-4.41, -2.54, 6.87], [-6.61, -1.27, 7.45], [-6.6, -3.81, 9.46], [-4.4, -2.54, 11.38], [-6.6, -1.27, 12.19], [-4.4, -2.54, 14.09], [-6.6, -1.27, 14.89], [-6.6, -3.81, 16.83], [-4.4, -2.54, 18.77], [-6.6, -1.27, 19.58], [-4.4, -2.54, 21.48], [-6.63, -1.26, 22.24], [-6.68, -3.84, 24.06], [-4.4, -2.54, 25.39], [-6.22, -1.28, 26.62], [-6.61, 1.27, 6.87], [-8.81, 2.54, 7.45], [-8.8, 0.0, 9.46], [-6.6, 1.27, 11.38], [-8.8, 2.54, 12.19], [-6.6, 1.27, 14.09], [-8.8, 2.54, 14.89], [-8.8, 0.0, 16.83], [-6.6, 1.27, 18.77], [-8.8, 2.54, 19.58], [-6.6, 1.27, 21.48], [-8.8, 2.54, 22.28], [-8.88, -0.03, 24.23], [-6.77, 1.15, 26.01], [-8.8, 2.53, 27.06], [-2.21, 1.27, 6.87], [-4.4, 2.54, 7.45], [-4.4, 0.0, 9.46], [-2.2, 1.27, 11.38], [-4.4, 2.54, 12.19], [-2.2, 1.27, 14.09], [-4.4, 2.54, 14.89], [-4.4, 0.0, 16.83], [-2.2, 1.27, 18.77], [-4.4, 2.54, 19.58], [-2.2, 1.27, 21.48], [-4.36, 2.58, 22.31], [-4.38, 0.07, 24.06], [-2.22, 1.07, 26.51], [-4.67, 1.74, 27.26], [-4.41, 5.09, 6.87], [-6.61, 6.36, 7.45], [-6.6, 3.82, 9.46], [-4.4, 5.08, 11.38], [-6.6, 6.35, 12.19], [-4.4, 5.08, 14.09], [-6.6, 6.35, 14.89], [-6.6, 3.81, 16.83], [-4.4, 5.08, 18.77], [-6.6, 6.35, 19.58], [-4.4, 5.08, 21.48], [-6.6, 6.32, 22.24], [-6.54, 3.76, 24.23], [-4.56, 5.2, 26.52], [-6.78, 6.68, 26.63], [-8.81, 5.09, 6.87], [-8.81, -5.08, 7.45], [-8.8, -7.62, 9.46], [-8.8, 5.08, 11.38], [-8.8, -5.08, 12.19], [-8.8, 5.08, 14.09], [-8.8, -5.08, 14.89], [0.0, 0.0, 16.83], [-8.8, 5.08, 18.77], [-8.8, -5.08, 19.58], [-8.8, 5.08, 21.48], [-8.86, -5.07, 22.31], [-8.79, -7.55, 24.23], [-8.61, 4.99, 26.01], [-7.98, -4.93, 27.27], [-8.81, -2.54, 6.87], [-2.2, 6.36, 7.45], [-2.2, 3.82, 9.46], [-8.8, -2.54, 11.38], [-2.2, 6.35, 12.19], [-8.8, -2.54, 14.09], [-2.2, 6.35, 14.89], [-2.2, 3.81, 16.83], [-8.8, -2.54, 18.77], [-2.2, 6.35, 19.58], [-8.8, -2.54, 21.48], [-2.19, 6.3, 22.31], [-2.2, 3.81, 24.69], [-8.61, -2.46, 26.52], [-2.74, 6.99, 27.27], [-2.21, 8.9, 6.87], [-2.2, -1.27, 7.45], [-4.4, 7.63, 9.46], [-2.2, 8.9, 11.38], [-2.2, -1.27, 12.19], [-2.2, 8.9, 14.09], [-2.2, -1.27, 14.89], [-4.4, 7.62, 16.83], [-2.2, 8.9, 18.77], [-2.2, -1.27, 19.58], [-2.2, 8.9, 21.48], [-2.18, -1.26, 22.24], [-4.34, 7.57, 24.06], [-2.22, 9.1, 26.01], [-2.39, -1.59, 26.62], [-8.8, 2.54, 41.18], [-5.86, 5.08, 40.53], [-7.74, 6.36, 40.06], [-6.03, 2.81, 40.06], [-3.82, 6.07, 40.06], [-10.42, 2.2, 39.39], [-7.7, 1.3, 39.39], [-8.28, 4.11, 39.39], [-5.87, 5.08, 38.3], [-7.33, -5.09, 38.08], [-7.1, 2.59, 37.42], [-9.71, 3.98, 37.43], [-9.6, 1.03, 37.42], [-7.54, 4.87, 36.62], [-4.86, 3.74, 36.62], [-5.22, 6.62, 36.62], [-7.34, -5.09, 35.73], [-8.81, 2.53, 35.52], [-4.16, 5.14, 34.75], [-6.79, 6.52, 34.75], [-6.67, 3.56, 34.75], [-6.82, 1.12, 33.93], [-8.57, 4.96, 33.93], [-2.22, 9.15, 33.92], [-8.8, 2.53, 33.04], [-5.88, 5.07, 32.89], [-7.83, 6.41, 32.05], [-6.06, 2.74, 32.07], [-3.75, 6.1, 32.07], [-10.5, 2.33, 31.26], [-7.78, 1.16, 31.26], [-8.13, 4.1, 31.26], [-5.97, 5.09, 30.4], [-7.38, -5.1, 30.17], [-6.97, 2.62, 29.34], [-9.79, 4.08, 29.34], [-9.65, 0.9, 29.33], [-7.65, 4.76, 28.61], [-4.74, 3.91, 28.71], [-5.28, 6.64, 28.7], [-2.2, 3.81, 41.18], [-8.06, -1.28, 40.53], [-9.95, 0.01, 40.06], [-8.23, -3.55, 40.06], [-6.02, -0.28, 40.06], [-3.82, 3.47, 39.39], [-1.09, 2.57, 39.39], [-1.68, 5.38, 39.39], [-8.07, -1.28, 38.3], [-2.93, 7.62, 38.08], [-9.3, -3.76, 37.42], [-3.11, 5.25, 37.43], [-3.0, 2.3, 37.42], [-9.74, -1.48, 36.62], [-7.06, -2.62, 36.62], [-7.42, 0.27, 36.62], [-2.94, 7.61, 35.73], [-2.2, 3.8, 35.52], [-6.36, -1.21, 34.75], [-8.99, 0.17, 34.75], [-8.87, -2.8, 34.75], [-9.02, -5.24, 33.93], [-1.97, 6.23, 33.93], [-4.42, 2.8, 33.92], [-2.2, 3.8, 33.09], [-8.06, -1.27, 32.89], [-10.0, 0.05, 32.07], [-8.25, -3.63, 32.07], [-5.93, -0.25, 32.06], [-3.9, 3.66, 31.34], [-1.23, 2.4, 31.34], [-1.48, 5.34, 31.34], [-8.01, -1.21, 30.4], [-2.91, 7.58, 30.16], [-9.32, -3.85, 29.46], [-3.01, 5.28, 29.46], [-3.07, 2.36, 29.46], [-9.64, -1.67, 28.71], [-7.01, -2.57, 28.7], [-7.46, 0.42, 28.61], [-4.4, -2.54, 41.18], [-1.46, -0.01, 40.53], [-3.34, 1.28, 40.06], [-3.83, 9.16, 40.06], [-8.22, -6.64, 40.06], [-6.02, -2.88, 39.39], [-5.5, 7.66, 39.39], [-3.88, -0.97, 39.39], [-1.47, -0.01, 38.3], [-5.13, 1.26, 38.08], [-4.89, 8.95, 37.42], [-5.31, -1.1, 37.43], [-5.2, -4.05, 37.42], [-3.14, -0.21, 36.62], [-2.66, 10.09, 36.62], [-0.81, 1.54, 36.62], [-5.14, 1.26, 35.73], [-4.4, -2.55, 35.52], [-10.76, 3.87, 34.75], [-2.38, 1.44, 34.75], [-2.27, -1.52, 34.75], [-4.62, 7.47, 33.93], [-4.17, -0.13, 33.93], [-6.62, -3.56, 33.92], [-4.4, -2.55, 33.05], [-1.46, -0.02, 32.89], [-3.42, 1.32, 32.07], [-3.85, 9.06, 32.06], [-8.15, -6.63, 32.07], [-6.1, -2.71, 31.28], [-5.62, 7.49, 31.28], [-3.69, -1.0, 31.28], [-1.43, -0.1, 30.4], [-5.12, 1.31, 30.16], [-4.82, 8.9, 29.36], [-5.3, -1.01, 29.36], [-5.29, -4.1, 29.36], [-3.11, -0.28, 28.7], [-2.5, 10.05, 28.61], [-1.02, 1.55, 28.71]], "largest_force_eV_per_A": 0.027}, "run_times": ["structure search with the learned potential PET-MAD and D3 (225 atoms): 771 s on 16 vCPUs (AMD EPYC).", "r²SCAN+rVV10 potentials and edges of a bulk crystal in our DFT code (5 atoms): 5 s on 16 vCPUs (AMD EPYC).", "HSE06 band edges of a bulk crystal in our DFT code (5 atoms): 12 s on 16 vCPUs (AMD EPYC).", "r²SCAN+rVV10 relaxation of a slab in our DFT code, 7 runs (105 to 225 atoms): 151 to 1,920 s each on 16 vCPUs (Intel Xeon).", "r²SCAN+rVV10 single point of a slab in our DFT code, 3 runs (225 atoms): 452 to 485 s each on 60 vCPUs (AMD EPYC, Intel Xeon).", "r²SCAN+rVV10 single point of a slab in our DFT code, 4 runs (105 to 120 atoms): 217 to 449 s each on 16 vCPUs (Intel Xeon)."]}